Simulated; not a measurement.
{"formula": "Mn4GaGe3", "space_group": "R3", "property": "Bader charges", "method": {"name": "r²SCAN, with Bader's analysis of the density", "program": "our DFT code", "known_error": "In our tests on over 100 crystals, our DFT code's and VASP's mean charges of an element differed by 0.01 e in the median, and by about 0.3 e at most, in perchlorates, where our DFT code's match a calculation with all the electrons."}, "notes": ["A Bader charge is not an oxidation state: in a salt it's usually smaller, and in an alloy it also counts how the atoms share the space.", "Our own script averages the atoms' charges, and gives any maximum of the density on a bond between two like atoms of a non-metal or metalloid to those atoms.", "Electrons between the atoms, as in an electride, count as an atom's unless the density has a maximum there.", "The remaining notes are on the crystal's structure and ground state.", "r²SCAN can give a metal moments that are too large, or that the real one lacks, and can choose the wrong order.", "r²SCAN's large moments on Mn made several metals' volumes over 5% too large in our tests."], "caution": "The crystal's structure or ground state is in some doubt; see the notes after the results.", "structure": {"cell": {"a": 6.872, "c": 8.487}, "sites": [["Mn", "3a", 0, 0, 0], ["Mn", "9b", 0.0182, 0.2605, 0.4737], ["Ga", "3a", 0, 0, 0.6994], ["Ge", "9b", 0.0978, 0.7081, 0.9062]], "relaxed_in": "r²SCAN", "starting_structure": "a guess, made by putting other elements into another crystal's structure, and relaxing or resizing it with learned potentials"}, "values": {"mean_charges_e": {"Mn": 0.44, "Ga": -0.16, "Ge": -0.53}, "mean_basin_volumes_Å3": {"Mn": 12.2, "Ga": 15.1, "Ge": 17.2}}, "ground_state": {"method": "r²SCAN", "program": "our DFT code", "energy_above_hull_meV_per_atom": 90, "magnetic_order": "antiferromagnetic"}, "notes_on_the_results": {"notes": ["The remaining notes are on the crystal's structure and ground state.", "In its magnetic order, a distortion strains the crystal by up to 1.5% and shifts atoms by up to 0.05 Å, which is averaged out in the structure that is given."]}, "run_times": {"this_property": ["Our DFT code, r²SCAN single point with Bader charges (16 atoms, 432 k-points, spin-polarised): 3.7 min on 16 vCPUs (AMD EPYC)."]}}